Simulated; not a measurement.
{"title": "Diffusion of Ag through CsCl-type RuSi, as an interstitial", "series": ["Ag in silicides, between the sites", "Guests in CsCl-type RuSi, between the sites"], "method": "Plane-wave PAW DFT in our DFT code, in a neutral periodic cell of the ideal crystal, of fixed size, at 0 K, with no zero-point energy or spin–orbit coupling. The learned potential PET-OMat-S 1.0 proposed starting structures, and gives none of the values. r²SCAN relaxed them with quicker settings: a 2×2×2 k-mesh, a smearing of 0.2 eV, coarser grids, larger cores for a host's late metals, and plane waves that fade out around 390 eV. r²SCAN's energies are single points at those structures, on a 6×6×6 mesh (interpolated from a coarser one) with that cutoff at 450 eV and a search for lower electronic and magnetic states, and are extrapolated from a smearing of 0.1 eV to none. PBEsol, RPBE and optB86b-vdW gave single points on the coarse mesh, with spin only where r²SCAN has moments and with those structures stretched to each one's own lattice, and take r²SCAN's correction for the mesh.", "search": "The potential found 13 forms and tried 102 paths between them. r²SCAN then made 31 relaxations, screened the saddles that could matter by single points, and made 20 climbing-image elastic bands, from bent starts. No saddle's vibrations were calculated. The search lets the guest push out a host atom that stays near, but adds no other defect to the ideal crystal. This is diffusion through the perfect lattice, while in a real film grain boundaries are often much faster.", "definitions": "The migration barrier is the highest saddle of the lowest path found on which the guest can travel without end, over the defect's lowest form. The highest saddle over the guest's own element is the solution energy plus the barrier. The guest comes from face-centred cubic Ag. A relaxation volume is by how much the defect would swell a free crystal, and directions are on the conventional cell's three axes.", "known_errors": "Interstitials' barriers in compounds haven't been checked against measurements. In tests, a final mesh 1.6 times as dense moved 9 barriers by 0.01 eV on average (0.4% of their size, and 0.03 eV at most), and 21 vacancies' formation energies by 0.03 eV on average (1.4% of their size, and 0.13 eV at most). Cells of twice the size moved 14 barriers by 0.09 eV on average (3.0% of their size, and 0.39 eV at most), and 12 vacancies' formation energies by 0.07 eV on average (2.3% of their size, and 0.29 eV at most). VASP in our DFT code's place moved 7 barriers by 0.01 eV on average (0.3% of their size, and 0.02 eV at most), and 4 vacancies' formation energies by 0.01 eV on average (0.3% of their size, and 0.02 eV at most). The search can miss a lower path or form. Of 53 routes that a test searched again, twice as hard and with other potentials, 4 ended with a saddle or a resting form over 0.1 eV lower, and 2 with one that much higher, by up to 23% of the barrier. ", "host": {"name": "CsCl-type RuSi", "structure": "CsCl type", "space_group": "Pm-3m (221)", "r²SCAN lattice constants, Å": [2.914, 2.914, 2.914], "r²SCAN bulk modulus, GPa": 279, "supercell": "108 sites, at least 12.36 Å from their images", "formation energy, eV per atom": {"r²SCAN": -0.65, "PBEsol": -0.71, "RPBE": -0.6, "optB86b-vdW": -0.59}, "r²SCAN mean Bader charges, e": {"Ru": -0.78, "Si": 0.78}, "r²SCAN chemical potentials, in eV from the pure elements'": {"Si-rich": {"Ru": -1.3, "Si": 0.0}}}, "values": {"migration barrier, eV": {"r²SCAN": 1.68, "PBEsol": 1.43, "RPBE": 1.54, "optB86b-vdW": 1.49}, "solution energy, eV": {"r²SCAN": 8.27, "PBEsol": 8.19, "RPBE": 7.62, "optB86b-vdW": 7.62}, "highest saddle over the guest's own element, eV": {"r²SCAN": 9.95, "PBEsol": 9.61, "RPBE": 9.16, "optB86b-vdW": 9.11}, "directions": "That barrier is for travel in all three dimensions.", "agreement": "r²SCAN, PBEsol, RPBE and optB86b-vdW put the migration barrier from 1.43 to 1.68 eV, a spread of 15% of r²SCAN's value."}, "rates": {"about": "Each is log₁₀ of a rate in s⁻¹, as ν exp(−E/kT) with that functional's energy. ν is 2.2 THz, the frequency in a sine-shaped well of the limiting hop's r²SCAN height, length and mass. That leaves out the entropy and the number of equivalent hops, which can add two or more decades, and an error of 0.1 eV is 0.75 decades at 400 °C.", "one interstitial's passages over the highest saddle": {"100 °C": {"r²SCAN": -10.3, "PBEsol": -6.9, "RPBE": -8.5, "optB86b-vdW": -7.7}, "400 °C": {"r²SCAN": -0.2, "PBEsol": 1.7, "RPBE": 0.8, "optB86b-vdW": 1.2}, "800 °C": {"r²SCAN": 4.5, "PBEsol": 5.6, "RPBE": 5.1, "optB86b-vdW": 5.4}}}, "the lowest form, in r²SCAN": {"form": "The guest is on a site of Si, 0.16 Å from its centre. An atom of Si (2.6 Å from the guest) lies off the sites, 2.12 Å from an atom of Si.", "guest's nearest atoms' distances, Å": {"Si": [2.63, 2.71, 2.95, 2.97, 2.98, 2.98, 2.98], "Ru": [2.67, 2.67, 2.7, 2.7, 2.7, 2.7, 2.71, 2.71]}, "guest's moment, μB": 0.0, "relaxation volume, Å³": 29.0, "atoms around the guest (x y z from it, Å)": "Si 0.00 1.32 2.28; Ru -1.61 -1.63 1.37; Ru 1.61 -1.63 1.37; Ru 1.55 1.44 -1.67; Ru -1.55 1.44 -1.67; Ru 1.93 1.45 1.23; Ru -1.93 1.45 1.23; Ru 1.51 -1.57 -1.62; Ru -1.51 -1.57 -1.62; Si 0.00 2.71 -0.03; Si 0.00 -0.72 2.86; Si 0.00 -2.97 -0.13; Si -2.97 -0.13 -0.18; Si 2.97 -0.13 -0.18; Si 0.00 -0.04 -2.98"}, "the highest saddle, in r²SCAN": {"on a hop in which": "the guest moves 2.59 Å, an atom of Si moves 2.22 Å, an atom of Si moves 2.02 Å, an atom of Si moves 1.43 Å and an atom of Si moves 1.19 Å", "guest's nearest atoms' distances, Å": {"Si": [2.2, 2.2], "Ru": [2.41, 2.41, 2.41, 2.41]}, "guest's Bader charge, e": -0.69, "guest's Bader volume, Å³": 14.4, "guest's moment, μB": 0.0, "relaxation volume, Å³": 32.4, "atoms around the guest (x y z from it, Å)": "Si 2.20 0.00 0.00; Si -2.20 0.00 0.00; Ru 0.00 -1.71 -1.70; Ru 0.00 -1.71 1.70; Ru 0.00 1.71 1.70; Ru 0.00 1.71 -1.70; Si 1.40 0.00 -2.93; Si 1.40 0.00 2.93; Si -1.40 0.00 -2.93; Si -1.40 0.00 2.93; Si 1.40 -2.94 0.00; Si -1.40 -2.94 0.00; Si 1.40 2.94 0.00; Si -1.40 2.94 0.00"}, "path": {"about": "Energies here are r²SCAN's with the quicker settings, over form A, which is the lowest with the final ones. These hops can be repeated without end, and each round advances the guest by 1.68 Å along [1 -1 -1] on average.", "forms": {"A": {"energy, eV": 0.0, "form": "The guest is on a site of Si, 0.16 Å from its centre. An atom of Si (2.6 Å from the guest) lies off the sites, 2.12 Å from an atom of Si."}, "B": {"energy, eV": 0.25, "form": "The guest is on a site of Si, 0.13 Å from its centre. Empty or shared site: Si (2.8 Å from the guest). An atom of Si (2.5 Å from the guest) lies off the sites, 2.12 Å from an atom of Si. An atom of Si (3.5 Å from the guest) lies off the sites, 2.12 Å from an atom of Si."}, "C": {"energy, eV": 0.38, "form": "The guest is on a site of Si, 0.09 Å from its centre. An atom of Si (4.4 Å from the guest) lies off the sites, 2.12 Å from an atom of Si."}, "D": {"energy, eV": 0.65, "form": "The guest is on a site of Si, 0.21 Å from its centre. Empty or shared site: Si (3.1 Å from the guest). An atom of Si (2.3 Å from the guest) lies off the sites, 2.08 Å from an atom of Si. An atom of Si (4.3 Å from the guest) lies off the sites, 2.08 Å from an atom of Si."}}, "hops": [{"from": "A", "to": "B", "in which": "an atom of Si moves 0.77 Å and an atom of Si moves 0.76 Å", "top, eV": 0.33}, {"from": "B", "to": "B", "in which": "an atom of Si moves 1.74 Å and an atom of Si moves 1.49 Å", "top, eV": 0.85}, {"from": "B", "to": "C", "in which": "an atom of Si moves 0.97 Å", "top, eV": 0.5}, {"from": "C", "to": "D", "in which": "the guest moves 2.59 Å, an atom of Si moves 2.22 Å, an atom of Si moves 2.02 Å, an atom of Si moves 1.43 Å and an atom of Si moves 1.19 Å"}, {"from": "D", "to": "A", "in which": "an atom of Si moves 1.44 Å and an atom of Si moves 1.31 Å", "top, eV": 0.63}]}, "run_times": ["r²SCAN relaxation of the perfect supercell, in our DFT code (108 atoms): 90 s on 16 vCPUs (Intel Xeon).", "r²SCAN single points at the full cutoff, on the fine mesh with a search for lower electronic states, and on the coarse mesh, in our DFT code, 3 runs (108 to 109 atoms): 42 to 52 s each on one H100.", "single points in PBEsol, RPBE, optB86b-vdW, in our DFT code, 2 runs (108 to 109 atoms): 11 to 19 s each on one H100.", "relaxations of a reference crystal or molecule in each functional, in our DFT code, 8 runs (1 to 8 atoms): 6 to 16 s each on 8 vCPUs (AMD EPYC, Intel Xeon).", "a search for forms and paths with the learned potential PET-OMat-S 1.0, which only proposes structures (109 atoms): 4,431 s on 8 vCPUs (AMD EPYC).", "a stretch of the search for the lowest path, which is many r²SCAN relaxations and elastic bands, in our DFT code (109 atoms): 473 s on one H100."]}